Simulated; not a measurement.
{"material": "Pm-3m ScF₃(100) on P4/nmm PrSF(001)", "family": "junctions of semiconductors and insulators", "design": {"substrate": "PrSF", "film": "ScF3", "fit": 1}, "method": "One abrupt interface between two stoichiometric slabs in vacuum, at 0 K, with the film strained to the substrate. Indices are on the axes of each space group's standard setting. Each crystal was relaxed beforehand in r²SCAN+rVV10 in VASP. The learned potential PET-MAD ranked its faces and endings, and with D3 chose the arrangement, and but for magnetic metals and some other magnets set the film's thinning and inner displacements and each slab's far face, which DFT holds as they are. r²SCAN+rVV10 in our DFT code (PAW, 480 eV, dipole correction) relaxed up to 6 Å on each side of the interface, and the same atoms of each slab alone, for up to three pairs of endings. The values are those of the pair with the highest work of separation less the cost of its two cuts, which is the potential's less what the bare slabs gain in DFT. Band edges are those of the unstrained bulk crystals in HSE06, plus any spin–orbit shift from r²SCAN in VASP, lined up by the atoms' potentials in each slab's middle, and followed to the interface along any field there.", "check_against_measurements": {"summary": "The valence offsets were compared with published measurements on 103 pairs, whatever face was measured, and the conduction offsets on 40, many of them derived from measured gaps. They were 0.91 and 0.93 eV off (root mean square). Half of the valence offsets were within 0.38 eV, but 19 missed by over 1 eV, and the worst by 3.9 eV. Sorted afterwards, those with a face that is said to be made neutral by a partly filled plane, or with a warning of a field, did no better than predicting no change, and those with a gap of over 6 eV were about 1.2 eV off. The work and the dipole are unchecked. About a fifth of the library was added after this comparison: most of its magnets, ordered alloys and semimetals, every crystal of over 24 atoms, and those with Pr, Nd or a noble gas.", "properties": {"valence offset": {"bar": "missed, with a mean error in a change of 0.92 eV, against a bar of 0.35 and 1.76 for predicting no change", "least_change_taken_as_resolved": "0.95 eV"}, "conduction offset": {"bar": "missed, with a mean error in a change of 0.70 eV, against a bar of 0.35 and 1.42 for predicting no change", "least_change_taken_as_resolved": "0.95 eV"}}}, "warnings": ["The 4f electrons of Pr are held in the core, as for a trivalent atom, by pslibrary's PAW files with an added f projector that was set by agreement with VASP.", "In real PrSF, 4f levels can lie inside this gap, which may then be narrower, and neither code has them.", "Nothing tests how far the two crystals would react in time, or whether this interface could be grown. Other faces, endings or oxygen contents can give very different values."], "caution": "Some of these results are doubtful; see the notes after them.", "substrate": {"formula": "PrSF", "space_group": "P4/nmm", "lattice_lengths_A": [3.972, 3.972, 6.928], "face": "(001)", "cells_in_the_ending": 1, "outer_planes_before_relaxing": "S, Pr at 0.8 Å, F₂ at 2.4 Å", "on_the_relaxed_bare_face": "each element's outermost atom lies at a depth of 0.0 Å for S, 0.9 Å for Pr and 2.5 Å for F", "hse06_gap_eV": 2.08, "r2scan_rvv10_gap_without_spin_orbit_coupling_eV": 1.63, "spin_orbit_coupling_included": true, "bare_ionisation_energy_eV": 6.92, "bare_electron_affinity_eV": 4.85}, "film": {"formula": "ScF3", "space_group": "Pm-3m", "lattice_lengths_A": [4.032, 4.032, 4.032], "face": "(100)", "cells_in_the_ending": 2, "outer_planes_before_relaxing": "F, Sc₂F₄ at 2.0 Å", "on_the_relaxed_bare_face": "each element's outermost atom lies at a depth of 0.0 Å for F and 1.8 Å for Sc", "note": "The lattice lengths are the unstrained crystal's, and the bare levels the strained film's.", "hse06_gap_eV": 8.79, "r2scan_rvv10_gap_without_spin_orbit_coupling_eV": 6.98, "spin_orbit_coupling_included": false, "bare_ionisation_energy_eV": 12.07, "bare_electron_affinity_eV": 3.28}, "fit": "2 cells of ScF₃(100) on 2 of PrSF(001), with [01-1] along [110], in 31.6 Å² and 76 atoms; the film is strained by −1.5% and −1.5% in the plane and +0.4% along its normal", "values": {"valence_offset_eV": -3.36, "conduction_offset_eV": 3.36, "work_of_separation_J_per_m2": 0.83, "shortest_distance_across_A": 2.24, "interface_dipole_eV": 1.79, "alignment": "straddling (type I), with the lower conduction edge in PrSF and the higher valence edge in PrSF"}, "standard_errors": {}, "definitions": {"valence_offset_eV": "The film's valence edge less the substrate's.", "conduction_offset_eV": "The film's conduction edge less the substrate's.", "work_of_separation_J_per_m2": "The energy to part the interface into two relaxed slabs, with the film still strained.", "shortest_distance_across_A": "The shortest distance between an atom of the substrate and one of the film.", "interface_dipole_eV": "How far joining raises the film's levels against the substrate's, from where a common vacuum level puts them."}, "search": ["the learned potential PET-MAD, with D3's dispersion, relaxed 32 placings, and has a work of separation of 0.85 J/m² for this one", "PrSF ends, before relaxing and in one cell of its face, in S, Pr at 0.8 Å, F₂ at 2.4 Å", "ScF₃(100) is made neutral by a partly filled outer plane, and ends, before relaxing and in 2 cells of its face, in F, Sc₂F₄ at 2.0 Å", "the potential has no spin, and was given La in place of Pr"], "other_endings": [], "bonding": "shortest distance across 2.24 Å (F–Pr, the film's atom first); contacts within 1.17 times their covalent radii and 0.7 Å of both atoms' shortest: F–Pr 3.2 per nm² at 2.24 Å, Sc–S 6.3 per nm² at 2.78–2.90 Å", "structure": {"cell_A": [[3.972, 3.972, 0.0], [-3.972, 3.972, 0.0], [0.0, 0.0, 53.76]], "symbols": "S Pr F F Pr S S Pr F F Pr S S Pr F F Pr S S Pr F F Pr S S Pr F F Pr S S Pr F F Pr S F Sc F F Sc F F F F Sc F F Sc F F F F Sc F F Sc F F F F Sc F F Sc F F F F Sc F F Sc F F F", "substrate_atoms": 36, "positions_from_the_learned_potential_A": [[-1.98, 3.97, 6.86], [0.01, 1.98, 7.79], [-3.97, 3.97, 9.44], [-1.98, 5.95, 9.44], [-1.99, 3.97, 11.06], [0.0, 1.99, 11.93], [-1.99, 3.97, 14.01], [0.0, 1.99, 14.85], [0.0, 0.0, 16.43], [1.99, 1.99, 16.43], [-1.99, 3.97, 18.02], [0.0, 1.99, 18.86], [-1.99, 3.97, 20.93], [0.0, 1.98, 21.8], [-3.94, 4.0, 23.42], [-2.01, 5.94, 23.43], [-1.99, 3.98, 25.05], [0.03, 1.95, 26.07], [1.99, 3.97, 6.86], [0.01, 5.95, 7.79], [0.01, 3.97, 9.44], [1.99, 5.95, 9.44], [1.99, 3.97, 11.06], [0.0, 5.96, 11.93], [1.99, 3.97, 14.01], [0.0, 5.96, 14.85], [0.0, 3.97, 16.43], [-1.99, 1.99, 16.43], [1.99, 3.97, 18.02], [0.0, 5.96, 18.86], [1.99, 3.97, 20.93], [0.0, 5.96, 21.83], [-0.02, 3.94, 23.44], [-1.96, 2.01, 23.44], [1.98, 3.99, 25.08], [-0.03, 6.0, 25.85], [0.45, 1.39, 46.9], [0.44, 1.36, 45.06], [0.44, 3.39, 44.95], [2.38, 5.33, 44.97], [0.44, 5.33, 44.71], [0.43, 7.27, 44.98], [-1.5, 5.32, 44.95], [0.43, 1.36, 42.83], [0.44, 5.34, 42.79], [0.44, 1.36, 40.8], [0.44, 3.34, 40.8], [2.42, 5.33, 40.8], [0.44, 5.33, 40.8], [0.44, 7.31, 40.8], [-1.55, 5.33, 40.8], [0.44, 1.36, 38.78], [0.44, 5.33, 38.78], [0.44, 1.36, 36.75], [0.44, 3.34, 36.75], [2.42, 5.33, 36.75], [0.44, 5.33, 36.75], [0.44, 7.31, 36.75], [-1.55, 5.33, 36.75], [0.44, 1.36, 34.73], [0.44, 5.33, 34.73], [0.44, 1.36, 32.71], [0.44, 3.34, 32.71], [2.42, 5.33, 32.71], [0.44, 5.33, 32.71], [0.44, 7.31, 32.71], [-1.55, 5.33, 32.71], [0.6, 1.14, 30.7], [0.29, 5.51, 30.66], [0.42, 1.43, 28.78], [0.54, 3.37, 29.23], [-1.53, 1.79, 29.06], [0.51, 5.32, 28.68], [0.27, 7.37, 28.52], [-1.55, 5.14, 28.37], [1.68, 4.23, 27.28]], "relaxed_positions_A": [[-1.98, 3.97, 6.86], [0.01, 1.98, 7.79], [-3.97, 3.97, 9.44], [-1.98, 5.95, 9.44], [-1.99, 3.97, 11.06], [0.0, 1.99, 11.93], [-1.99, 3.97, 14.01], [0.0, 1.99, 14.85], [0.0, 0.0, 16.43], [1.99, 1.99, 16.43], [-1.99, 3.97, 18.02], [0.0, 1.99, 18.86], [-1.99, 3.97, 20.93], [0.0, 1.99, 21.77], [-3.95, 4.0, 23.36], [-2.01, 5.94, 23.36], [-1.99, 3.99, 24.93], [0.02, 1.95, 25.95], [1.99, 3.97, 6.86], [0.01, 5.95, 7.79], [0.01, 3.97, 9.44], [1.99, 5.95, 9.44], [1.99, 3.97, 11.06], [0.0, 5.96, 11.93], [1.99, 3.97, 14.01], [0.0, 5.96, 14.85], [0.0, 3.97, 16.43], [-1.99, 1.99, 16.43], [1.99, 3.97, 18.02], [0.0, 5.96, 18.86], [1.99, 3.97, 20.93], [0.0, 5.96, 21.8], [-0.02, 3.95, 23.38], [-1.96, 2.01, 23.37], [1.97, 3.99, 24.97], [-0.02, 6.0, 25.77], [0.41, 1.38, 46.76], [0.4, 1.35, 44.93], [0.4, 3.38, 44.81], [2.34, 5.33, 44.83], [0.4, 5.32, 44.57], [0.39, 7.26, 44.84], [-1.54, 5.32, 44.81], [0.39, 1.35, 42.7], [0.4, 5.33, 42.65], [0.4, 1.35, 40.66], [0.4, 3.34, 40.66], [2.39, 5.32, 40.66], [0.4, 5.32, 40.66], [0.4, 7.31, 40.66], [-1.59, 5.32, 40.66], [0.4, 1.35, 38.64], [0.4, 5.32, 38.64], [0.4, 1.35, 36.62], [0.4, 3.34, 36.62], [2.39, 5.32, 36.62], [0.4, 5.32, 36.62], [0.4, 7.31, 36.62], [-1.59, 5.32, 36.62], [0.4, 1.35, 34.59], [0.4, 5.32, 34.59], [0.4, 1.35, 32.57], [0.4, 3.34, 32.57], [2.39, 5.32, 32.57], [0.4, 5.32, 32.57], [0.4, 7.31, 32.57], [-1.59, 5.32, 32.57], [0.59, 1.14, 30.58], [0.25, 5.48, 30.54], [0.39, 1.41, 28.65], [0.5, 3.35, 29.11], [-1.56, 1.78, 28.98], [0.5, 5.29, 28.54], [0.24, 7.35, 28.46], [-1.58, 5.1, 28.26], [1.71, 4.21, 27.19]], "largest_force_eV_per_A": 0.056}, "notes_on_the_results": {"warnings": ["In the slab of ScF₃, the elements' potentials have shifted from the bulk's by amounts that differ by 0.35 eV, and their mean places its edges.", "ScF₃'s bare levels, and so the dipole, are those of its partly filled plane, and may be far from a real surface's. So may the line-up, where the crystals hardly bond.", "The joined cell has rearranged, moving an atom of F in ScF₃ by 1.9 Å, and another search could end elsewhere."]}, "run_times": ["structure search with the learned potential PET-MAD and D3 (76 atoms): 184 s on 16 vCPUs (AMD EPYC).", "r²SCAN+rVV10 potentials and edges of a bulk crystal in our DFT code, 2 runs (4 to 6 atoms): 6 s each on 16 vCPUs (AMD EPYC, Intel Xeon).", "HSE06 band edges of a bulk crystal in our DFT code (6 atoms): 21 s on 16 vCPUs (Intel Xeon).", "HSE06 band edges of a bulk crystal in our DFT code (4 atoms): 5 s on 16 vCPUs (AMD EPYC).", "r²SCAN+rVV10 relaxation of a slab in our DFT code, 3 runs (36 to 76 atoms): 29 to 236 s each on 16 vCPUs (AMD EPYC, Intel Xeon).", "r²SCAN+rVV10 single point of a slab in our DFT code, 3 runs (36 to 76 atoms): 18 to 64 s each on 16 vCPUs (AMD EPYC, Intel Xeon)."]}